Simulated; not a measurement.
{"material": "amorphous Al₄₆Si₄₅Ta₉ oxide", "family": "silicate, aluminate and oxynitride glasses", "design": {"Al": 46, "Mg": 0, "Sr": 0, "La": 0, "Y": 0, "Sc": 0, "Ta": 9, "Ti": 0, "nitrogen": 0}, "nominal_atomic_percent": {"Al": 16.34, "Si": 15.99, "Ta": 3.2, "O": 64.48}, "method": "One small cell of this glass, which a learned potential quenched from the melt. r²SCAN in the DFT code relaxed the atoms without spin, in a cell whose volume the potential had set, and HSE06 was run on the result. A gap lies between a cell's highest filled and lowest empty levels at Γ, so tail and defect states count. The formation energy is from the elements' crystals and O₂ and N₂ molecules, with no correction. The quench is many orders of magnitude faster than any real melt's, and the glass has no hydrogen or pores, so a deposited film may be denser or lighter. This composition may crystallise or unmix when it is really melted.", "check_against_measurements": "None of these values has been checked against measurements.", "atoms_in_the_cell": {"Al": 13, "O": 53, "Si": 13, "Ta": 3}, "shows_crystalline_order": false, "formation_energy_ev_per_atom": -2.988, "r2scan_gap_ev": 4.612, "hse06_gap_ev": 5.835, "relaxation": {"converged": true, "steps": 7, "energy_change_ev": -0.106, "largest_force_left_ev_per_angstrom": 0.034}, "structure_from_the_learned_potential": {"cubic_cell_side_angstrom": 10.459, "positions_angstrom": {"Al": [[3.822, 0.554, 1.077], [8.686, 3.022, 1.232], [6.785, 3.671, 5.983], [2.689, 7.041, 1.783], [6.17, 4.388, 0.855], [3.429, 7.247, 5.001], [4.305, 8.779, 10.199], [6.888, 10.014, 1.432], [2.031, 5.15, 3.712], [4.566, 6.131, 9.545], [0.23, 6.006, 0.803], [2.844, 10.107, 6.267], [2.034, 10.061, 3.705]], "O": [[0.054, 7.608, 8.126], [9.94, 2.613, 5.802], [7.247, 8.422, 1.881], [3.343, 6.569, 3.366], [1.228, 7.642, 0.453], [10.332, 5.192, 6.882], [1.481, 9.772, 7.28], [9.267, 9.764, 7.265], [1.854, 3.461, 6.606], [1.922, 3.283, 10.333], [4.829, 2.408, 3.621], [9.16, 2.184, 2.787], [0.54, 5.372, 9.505], [2.166, 8.819, 2.367], [2.705, 5.684, 5.52], [10.008, 4.207, 0.845], [10.429, 3.118, 8.428], [0.022, 10.003, 9.421], [4.999, 8.077, 8.748], [8.186, 0.155, 0.413], [2.643, 8.879, 4.939], [6.626, 5.937, 1.395], [5.061, 4.055, 6.055], [7.193, 2.438, 4.707], [2.959, 0.859, 2.612], [8.575, 5.729, 8.621], [4.435, 4.516, 0.217], [4.169, 2.007, 0.318], [8.926, 7.77, 5.674], [0.322, 5.395, 4.271], [8.351, 6.505, 3.277], [7.323, 3.539, 7.635], [4.762, 7.511, 6.076], [3.918, 7.205, 0.439], [8.281, 10.338, 4.998], [6.87, 3.208, 2.072], [9.885, 2.011, 0.107], [9.159, 6.821, 0.884], [2.784, 9.816, 0.112], [6.819, 8.927, 6.859], [3.435, 5.801, 8.247], [6.588, 0.68, 2.717], [2.44, 3.408, 3.695], [0.445, 0.335, 4.104], [3.761, 3.202, 8.436], [1.566, 5.664, 1.956], [4.356, 9.936, 7.064], [2.885, 0.974, 5.013], [6.111, 5.507, 9.068], [7.84, 4.957, 5.44], [5.21, 9.928, 0.725], [7.545, 3.761, 10.272], [0.304, 10.237, 1.319]], "Si": [[8.252, 9.188, 6.159], [1.444, 9.165, 0.902], [0.15, 9.251, 7.979], [0.352, 3.52, 9.985], [6.395, 2.15, 3.29], [7.403, 4.603, 8.82], [9.744, 0.365, 0.16], [5.246, 8.595, 7.165], [10.107, 6.055, 8.297], [7.827, 6.944, 1.774], [3.27, 2.052, 3.806], [3.526, 3.252, 10.023], [0.282, 3.547, 6.889]], "Ta": [[9.161, 6.063, 4.86], [9.388, 1.36, 4.43], [3.47, 4.471, 6.936]]}}, "structure_relaxed_by_dft": {"cubic_cell_side_angstrom": 10.459, "positions_angstrom": {"Al": [[3.822, 0.555, 1.085], [8.662, 2.985, 1.21], [6.799, 3.666, 5.977], [2.684, 7.028, 1.777], [6.171, 4.382, 0.818], [3.43, 7.24, 5.012], [4.297, 8.778, 10.185], [6.867, 10.023, 1.442], [2.022, 5.162, 3.728], [4.589, 6.132, 9.543], [0.234, 5.996, 0.784], [2.842, 10.125, 6.291], [2.059, 10.064, 3.722]], "O": [[0.033, 7.599, 8.113], [9.948, 2.632, 5.802], [7.252, 8.425, 1.845], [3.318, 6.579, 3.371], [1.251, 7.639, 0.456], [10.344, 5.192, 6.884], [1.48, 9.765, 7.308], [9.273, 9.787, 7.223], [1.863, 3.434, 6.638], [1.922, 3.243, 10.348], [4.814, 2.455, 3.62], [9.155, 2.139, 2.774], [0.572, 5.367, 9.506], [2.152, 8.822, 2.379], [2.718, 5.671, 5.532], [9.987, 4.192, 0.827], [10.414, 3.113, 8.437], [10.426, 9.955, 9.427], [5.033, 8.076, 8.748], [8.173, 0.212, 0.46], [2.655, 8.896, 4.965], [6.63, 5.933, 1.357], [5.074, 4.045, 6.09], [7.189, 2.429, 4.697], [2.976, 0.858, 2.632], [8.589, 5.71, 8.653], [4.411, 4.524, 0.239], [4.196, 2.014, 0.346], [8.905, 7.809, 5.623], [0.319, 5.469, 4.252], [8.332, 6.513, 3.245], [7.364, 3.524, 7.617], [4.759, 7.516, 6.093], [3.925, 7.209, 0.434], [8.294, 10.368, 4.963], [6.867, 3.208, 2.069], [9.915, 1.988, 0.106], [9.172, 6.824, 0.871], [2.773, 9.823, 0.115], [6.808, 8.975, 6.818], [3.467, 5.82, 8.232], [6.521, 0.685, 2.721], [2.413, 3.408, 3.71], [0.461, 0.353, 4.123], [3.78, 3.217, 8.457], [1.572, 5.646, 1.931], [4.345, 9.951, 7.105], [2.883, 0.991, 5.031], [6.115, 5.442, 9.098], [7.864, 4.937, 5.407], [5.198, 9.925, 0.714], [7.55, 3.717, 10.264], [0.284, 10.217, 1.322]], "Si": [[8.245, 9.214, 6.127], [1.437, 9.159, 0.915], [0.13, 9.241, 7.972], [0.353, 3.476, 9.999], [6.376, 2.165, 3.293], [7.43, 4.572, 8.815], [9.73, 0.35, 0.161], [5.247, 8.616, 7.158], [10.122, 6.036, 8.305], [7.825, 6.944, 1.734], [3.26, 2.068, 3.823], [3.532, 3.249, 10.04], [0.291, 3.555, 6.905]], "Ta": [[9.134, 6.096, 4.825], [9.415, 1.374, 4.438], [3.478, 4.475, 6.952]]}}, "run_times": ["a learned potential's quench at 7 K/ps in LAMMPS, 4 melts to a run, 4 runs (399 to 400 atoms): 2,695 to 3,007 s each on 4 vCPUs (AMD EPYC, Intel Xeon).", "a learned potential's quench of 6 small cells in LAMMPS (82 atoms): 161 s on 4 vCPUs (AMD EPYC).", "r²SCAN relaxation, 6 runs (81 to 82 atoms): 21 to 63 s each on 16 vCPUs (AMD EPYC, Intel Xeon).", "r²SCAN single point, 6 runs (81 to 82 atoms): 7 to 10 s each on 16 vCPUs (AMD EPYC, Intel Xeon).", "HSE06 single point, 6 runs (81 to 82 atoms): 14 to 31 s each on 16 vCPUs (AMD EPYC, Intel Xeon)."]}